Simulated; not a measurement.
{"series": "Diffusion of Mn along interfaces of Ir (fcc)", "what_changes": "the liner or cap", "about": "These values are gathered from the members' own records, and the series may have further members that aren't given here. A pair of members is compared in the methods that have both. The methods disagree on it if two put it in opposite orders, each by more than any stated margin, and it's otherwise too close to tell if one is within that margin. Signs are counted likewise. A percentage is null where the mean size is within the margin. Agreement between methods doesn't show that they're right.", "quantities": [{"quantity": "activation energy in the easiest direction, in eV", "methods_and_checks": ["r²SCAN forms and saddles in the DFT code, from a learned potential's search, with the other methods as single points on those structures, scaled to their own lattices. They're at 0 K, with one defect in a small periodic cell. Each activation energy counts from the lowest state in its own cell, so an interface that binds the mover can have a higher one than the crystal and still carry more. H, B, C, N and O were made to travel only as interstitials. Guests weren't tried inside the liner or cap. This sort missed its lab check, of activation energies along wires' interfaces. Differences between liners or caps were off by 0.39 eV, or 128% of their measured size. Real liners and caps are often amorphous, and ours are crystals."], "members": [{"member": "coincidence interface of Ir(111) with N-terminated TiN(111)", "r²SCAN": 1.77, "PBEsol": 1.89}, {"member": "coincidence interface of Ir(111) with O-terminated α-quartz SiO2(0001)", "r²SCAN": 1.5, "PBEsol": 1.5}, {"member": "coincidence interface of Ir(111) with Si-terminated 3C-SiC(111)", "r²SCAN": 4.17, "PBEsol": 4.04}, {"member": "coincidence interface of Ir(111) with Ta-terminated WC-type TaN(0001)", "note": "For Mn in place of Ir, with one Ir vacancy, at the interface: the host can rebuild around it into a structure that is 1.27 eV lower in r²SCAN, at the relaxations' settings. That was set aside, so its forms here are only metastable, and a route through rebuilt ones might have a lower top.", "r²SCAN": 3.46, "PBEsol": 3.82}, {"member": "coincidence interface of Ir(111) with Ti-terminated TiN(111)", "note": "For Mn in place of Ir, with one Ir vacancy, at the interface: the host can rebuild around it into a structure that is 0.95 eV lower in r²SCAN, at the relaxations' settings. That was set aside, so its forms here are only metastable, and a route through rebuilt ones might have a lower top.", "r²SCAN": 3.84, "PBEsol": 4.11}, {"member": "coincidence interface of Ir(111) with β-Si3N4(0001)", "r²SCAN": 3.6, "PBEsol": 3.78}], "agreement": {"margin": 0.05, "PBEsol against r²SCAN": {"on_each_member's_sign": {"agree": 6, "disagree": 0}, "on_each_pair's_order": {"agree": 13, "disagree": 1, "too_close_to_tell": 1}, "mean_difference": 0.133, "mean_absolute_difference_as_percent_of_the_mean_size": 5.8, "mean_absolute_difference_in_changes_between_members_as_percent_of_their_mean_size": 16.9}}}, {"quantity": "segregation energy of the lowest state, in eV (negative where it's bound)"}, {"quantity": "activation energy in the easiest direction less the perfect crystal's, in eV", "methods_and_checks": ["r²SCAN forms and saddles in the DFT code, from a learned potential's search, with the other methods as single points on those structures, scaled to their own lattices. They're at 0 K, with one defect in a small periodic cell. Each activation energy counts from the lowest state in its own cell, so an interface that binds the mover can have a higher one than the crystal and still carry more. H, B, C, N and O were made to travel only as interstitials. Guests weren't tried inside the liner or cap. This sort missed its lab check, of activation energies along wires' interfaces. Differences between liners or caps were off by 0.39 eV, or 128% of their measured size. Real liners and caps are often amorphous, and ours are crystals."], "members": [{"member": "coincidence interface of Ir(111) with N-terminated TiN(111)", "r²SCAN": -2.5, "PBEsol": -2.65}, {"member": "coincidence interface of Ir(111) with O-terminated α-quartz SiO2(0001)", "r²SCAN": -2.77, "PBEsol": -3.04}, {"member": "coincidence interface of Ir(111) with Si-terminated 3C-SiC(111)", "r²SCAN": -0.11, "PBEsol": -0.5}, {"member": "coincidence interface of Ir(111) with Ta-terminated WC-type TaN(0001)", "note": "For Mn in place of Ir, with one Ir vacancy, at the interface: the host can rebuild around it into a structure that is 1.27 eV lower in r²SCAN, at the relaxations' settings. That was set aside, so its forms here are only metastable, and a route through rebuilt ones might have a lower top.", "r²SCAN": -0.82, "PBEsol": -0.73}, {"member": "coincidence interface of Ir(111) with Ti-terminated TiN(111)", "note": "For Mn in place of Ir, with one Ir vacancy, at the interface: the host can rebuild around it into a structure that is 0.95 eV lower in r²SCAN, at the relaxations' settings. That was set aside, so its forms here are only metastable, and a route through rebuilt ones might have a lower top.", "r²SCAN": -0.43, "PBEsol": -0.43}, {"member": "coincidence interface of Ir(111) with β-Si3N4(0001)", "r²SCAN": -0.68, "PBEsol": -0.76}], "agreement": {"margin": 0.05, "PBEsol against r²SCAN": {"on_each_member's_sign": {"agree": 6, "disagree": 0}, "on_each_pair's_order": {"agree": 13, "disagree": 1, "too_close_to_tell": 1}, "mean_difference": -0.133, "mean_absolute_difference_as_percent_of_the_mean_size": 13.4, "mean_absolute_difference_in_changes_between_members_as_percent_of_their_mean_size": 16.7}}}, {"quantity": "activation energy of that mover's dilute flux in the easiest direction less the perfect crystal's, in eV (with the segregation energy counted)", "methods_and_checks": ["r²SCAN forms and saddles in the DFT code, from a learned potential's search, with the other methods as single points on those structures, scaled to their own lattices. They're at 0 K, with one defect in a small periodic cell. Each activation energy counts from the lowest state in its own cell, so an interface that binds the mover can have a higher one than the crystal and still carry more. H, B, C, N and O were made to travel only as interstitials. Guests weren't tried inside the liner or cap. This sort missed its lab check, of activation energies along wires' interfaces. Differences between liners or caps were off by 0.39 eV, or 128% of their measured size. Real liners and caps are often amorphous, and ours are crystals."], "members": [{"member": "coincidence interface of Ir(111) with N-terminated TiN(111)", "r²SCAN": -3.41, "PBEsol": -3.67}, {"member": "coincidence interface of Ir(111) with O-terminated α-quartz SiO2(0001)", "r²SCAN": -4.59, "PBEsol": -4.24}, {"member": "coincidence interface of Ir(111) with Si-terminated 3C-SiC(111)", "r²SCAN": -0.49, "PBEsol": -0.64}, {"member": "coincidence interface of Ir(111) with Ta-terminated WC-type TaN(0001)", "note": "For Mn in place of Ir, with one Ir vacancy, at the interface: the host can rebuild around it into a structure that is 1.27 eV lower in r²SCAN, at the relaxations' settings. That was set aside, so its forms here are only metastable, and a route through rebuilt ones might have a lower top.", "r²SCAN": -0.88, "PBEsol": -0.7}, {"member": "coincidence interface of Ir(111) with Ti-terminated TiN(111)", "note": "For Mn in place of Ir, with one Ir vacancy, at the interface: the host can rebuild around it into a structure that is 0.95 eV lower in r²SCAN, at the relaxations' settings. That was set aside, so its forms here are only metastable, and a route through rebuilt ones might have a lower top.", "r²SCAN": -0.47, "PBEsol": -0.42}, {"member": "coincidence interface of Ir(111) with β-Si3N4(0001)", "r²SCAN": -1.32, "PBEsol": -1.24}], "agreement": {"margin": 0.05, "PBEsol against r²SCAN": {"on_each_member's_sign": {"agree": 6, "disagree": 0}, "on_each_pair's_order": {"agree": 14, "disagree": 0, "too_close_to_tell": 1}, "mean_difference": 0.0417, "mean_absolute_difference_as_percent_of_the_mean_size": 9.6, "mean_absolute_difference_in_changes_between_members_as_percent_of_their_mean_size": 13.7}}}]}